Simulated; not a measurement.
{"material": "R-3m NaInSe₂(11-20) on C2/m MgV₂O₆(001)", "family": "junctions of semiconductors and insulators", "design": {"substrate": "MgV2O6", "film": "NaInSe2", "fit": 1}, "method": "One abrupt interface between two stoichiometric slabs in vacuum, at 0 K, with the film strained to the substrate. Indices are on the axes of each space group's standard setting. Each crystal was relaxed beforehand in r²SCAN+rVV10 in VASP. The learned potential PET-MAD ranked its faces and endings, and with D3 chose the arrangement, and but for magnetic metals and some other magnets set the film's thinning and inner displacements and each slab's far face, which DFT holds as they are. r²SCAN+rVV10 in our DFT code (PAW, 480 eV, dipole correction) relaxed up to 6 Å on each side of the interface, and the same atoms of each slab alone, for up to three pairs of endings. The values are those of the pair with the highest work of separation less the cost of its two cuts, which is the potential's less what the bare slabs gain in DFT. Band edges are those of the unstrained bulk crystals in HSE06, plus any spin–orbit shift from r²SCAN in VASP, lined up by the atoms' potentials in each slab's middle, and followed to the interface along any field there.", "check_against_measurements": {"summary": "The valence offsets were compared with published measurements on 103 pairs, whatever face was measured, and the conduction offsets on 40, many of them derived from measured gaps. They were 0.91 and 0.93 eV off (root mean square). Half of the valence offsets were within 0.38 eV, but 19 missed by over 1 eV, and the worst by 3.9 eV. Sorted afterwards, those with a face that is said to be made neutral by a partly filled plane, or with a warning of a field, did no better than predicting no change, and those with a gap of over 6 eV were about 1.2 eV off. The work and the dipole are unchecked. About a fifth of the library was added after this comparison: most of its magnets, ordered alloys and semimetals, every crystal of over 24 atoms, and those with Pr, Nd or a noble gas.", "properties": {"valence offset": {"bar": "missed, with a mean error in a change of 0.92 eV, against a bar of 0.35 and 1.76 for predicting no change", "least_change_taken_as_resolved": "0.95 eV"}, "conduction offset": {"bar": "missed, with a mean error in a change of 0.70 eV, against a bar of 0.35 and 1.42 for predicting no change", "least_change_taken_as_resolved": "0.95 eV"}}}, "known_limit": "Our DFT code often warns that a k-mesh, which is shifted off Γ, lacks the crystal's symmetry. For 107 bulk crystals with that warning, the HSE06 gaps were within 0.1 eV of VASP's. Its effect on the slabs is untested.", "warnings": ["Nothing tests how far the two crystals would react in time, or whether this interface could be grown. Other faces, endings or oxygen contents can give very different values."], "caution": "Some of these results are doubtful; see the notes after them.", "substrate": {"formula": "MgV2O6", "space_group": "C2/m", "lattice_lengths_A": [9.242, 3.469, 6.634], "face": "(001)", "cells_in_the_ending": 1, "outer_planes_before_relaxing": "O, V at 0.5 Å, O at 0.9 Å, O at 2.0 Å", "on_the_relaxed_bare_face": "each element's outermost atom lies at a depth of 0.0 Å for O, 0.6 Å for V and 2.8 Å for Mg", "hse06_gap_eV": 3.98, "r2scan_rvv10_gap_without_spin_orbit_coupling_eV": 2.85, "spin_orbit_coupling_included": false, "bare_ionisation_energy_eV": 8.03, "bare_electron_affinity_eV": 4.05}, "film": {"formula": "NaInSe2", "space_group": "R-3m", "lattice_lengths_A": [3.979, 3.979, 20.692], "face": "(11-20)", "cells_in_the_ending": 1, "outer_planes_before_relaxing": "NaInSe₂, NaInSe₂ at 2.0 Å", "on_the_relaxed_bare_face": "each element's outermost atom lies at a depth of 0.0 Å for Se, 0.2 Å for Na and 0.6 Å for In", "note": "The lattice lengths are the unstrained crystal's, and the bare levels the strained film's.", "hse06_gap_eV": 1.78, "r2scan_rvv10_gap_without_spin_orbit_coupling_eV": 1.46, "spin_orbit_coupling_included": true, "bare_ionisation_energy_eV": 5.66, "bare_electron_affinity_eV": 3.88}, "fit": "2 cells of NaInSe₂(11-20) on 6 of MgV₂O₆(001), with [1-100] along [010], in 96.2 Å² and 258 atoms; the film is strained by +2.7% and −1.5% in the plane and +0.0% along its normal", "values": {"valence_offset_eV": 1.98, "conduction_offset_eV": -0.22, "work_of_separation_J_per_m2": 0.55, "shortest_distance_across_A": 2.25, "interface_dipole_eV": -0.38, "alignment": "straddling (type I), with the lower conduction edge in NaInSe₂ and the higher valence edge in NaInSe₂"}, "standard_errors": {}, "definitions": {"valence_offset_eV": "The film's valence edge less the substrate's.", "conduction_offset_eV": "The film's conduction edge less the substrate's.", "work_of_separation_J_per_m2": "The energy to part the interface into two relaxed slabs, with the film still strained.", "shortest_distance_across_A": "The shortest distance between an atom of the substrate and one of the film.", "interface_dipole_eV": "How far joining raises the film's levels against the substrate's, from where a common vacuum level puts them."}, "search": ["the learned potential PET-MAD, with D3's dispersion, relaxed 32 placings, and has a work of separation of 0.57 J/m² for this one", "MgV₂O₆ ends, before relaxing and in one cell of its face, in O, V at 0.5 Å, O at 0.9 Å, O at 2.0 Å", "NaInSe₂ ends, before relaxing and in one cell of its face, in NaInSe₂, NaInSe₂ at 2.0 Å"], "other_endings": [], "bonding": "shortest distance across 2.25 Å (Na–O, the film's atom first); contacts within 1.17 times their covalent radii and 0.7 Å of both atoms' shortest: Na–O 5.2 per nm² at 2.25–2.67 Å, In–O 1.0 per nm² at 2.26 Å, Se–V 3.1 per nm² at 2.63–2.81 Å, Na–V 1.0 per nm² at 3.01 Å", "structure": {"cell_A": [[-6.938, 0.0, 0.0], [-1.734, -13.864, 0.0], [0.0, 0.0, 56.0]], "symbols": "O V O O Mg O O V O O V O O Mg O O V O O V O O Mg O O V O O V O O Mg O O V O O V O O Mg O O V O O V O O Mg O O V O O V O O Mg O O V O O V O O Mg O O V O O V O O Mg O O V O O V O O Mg O O V O O V O O Mg O O V O O V O O Mg O O V O O V O O Mg O O V O O V O O Mg O O V O O V O O Mg O O V O O V O O Mg O O V O O V O O Mg O O V O O V O O Mg O O V O Na In Se Se Na In Se Se Na In Se Se Na In Se Se Na In Se Se Na In Se Se Na In Se Se Na In Se Se Na In Se Se Na In Se Se Na In Se Se Na In Se Se Na In Se Se Na In Se Se Na In Se Se Na In Se Se Na In Se Se Na In Se Se Na In Se Se Na In Se Se Na In Se Se Na In Se Se Na In Se Se Na In Se Se", "substrate_atoms": 162, "positions_from_the_learned_potential_A": [[-5.2, -8.19, 7.07], [-3.47, -7.96, 7.72], [-3.46, -6.41, 8.2], [-3.47, -8.87, 9.12], [-3.47, -5.3, 9.88], [-5.2, -6.44, 10.59], [-5.2, -8.89, 11.62], [-5.2, -7.27, 12.03], [-3.47, -7.02, 12.58], [-5.2, -5.58, 13.32], [-3.47, -5.32, 13.86], [-5.2, -8.31, 14.25], [-3.47, -6.15, 15.32], [-5.2, -7.28, 15.99], [-3.47, -8.41, 16.66], [-5.2, -6.25, 17.72], [-5.2, -4.62, 18.12], [-5.2, -8.98, 18.65], [-3.47, -7.54, 19.4], [-5.2, -7.28, 19.94], [-5.17, -5.67, 20.38], [-5.2, -8.14, 21.38], [-6.98, -9.24, 22.03], [-3.51, -5.67, 22.99], [-3.42, -8.17, 23.76], [-3.41, -6.66, 24.33], [-5.24, -6.39, 24.95], [-3.47, -3.57, 7.07], [-1.73, -3.34, 7.72], [-1.73, -1.78, 8.2], [-1.73, -4.25, 9.12], [-1.74, -0.68, 9.88], [-3.47, -1.82, 10.59], [-3.47, -4.27, 11.62], [-3.47, -2.65, 12.03], [-1.73, -2.4, 12.58], [-3.47, -0.96, 13.32], [-1.73, -0.69, 13.86], [-3.47, -3.69, 14.25], [-1.73, -1.52, 15.32], [-3.47, -2.66, 15.99], [-1.73, -3.79, 16.66], [-3.47, -1.63, 17.72], [-3.47, -0.0, 18.12], [-3.47, -4.36, 18.65], [-1.73, -2.92, 19.4], [-3.47, -2.66, 19.96], [-3.5, -1.05, 20.38], [-3.49, -3.51, 21.4], [-5.16, -4.57, 22.16], [-1.86, -1.13, 22.72], [-1.68, -3.67, 23.68], [-1.73, -2.11, 24.09], [-3.24, -1.77, 25.06], [-3.47, -12.81, 7.07], [-1.73, -12.58, 7.72], [-1.73, -11.03, 8.2], [-1.73, -13.49, 9.12], [-1.74, -9.93, 9.88], [-3.47, -11.06, 10.59], [-3.47, -13.51, 11.62], [-3.47, -11.89, 12.03], [-1.73, -11.64, 12.58], [-3.47, -10.2, 13.32], [-1.73, -9.94, 13.86], [-3.47, -12.93, 14.25], [-1.73, -10.77, 15.32], [-3.47, -11.9, 15.99], [-1.73, -13.03, 16.66], [-3.47, -10.87, 17.72], [-3.47, -9.24, 18.12], [-3.47, -13.6, 18.65], [-1.73, -12.16, 19.4], [-3.47, -11.9, 19.92], [-3.49, -10.28, 20.31], [-3.5, -12.71, 21.38], [-5.2, -13.8, 22.13], [-1.81, -10.34, 22.64], [-1.84, -12.85, 23.73], [-1.76, -11.23, 24.06], [-3.3, -10.99, 24.95], [-1.73, -8.19, 7.07], [-6.93, -7.96, 7.72], [-6.93, -6.41, 8.2], [-6.93, -8.87, 9.12], [-6.94, -5.3, 9.88], [-1.73, -6.44, 10.59], [-1.73, -8.89, 11.62], [-1.73, -7.27, 12.03], [-6.94, -7.02, 12.58], [-1.73, -5.58, 13.32], [-6.94, -5.32, 13.86], [-1.73, -8.31, 14.25], [-6.94, -6.15, 15.32], [-1.73, -7.28, 15.99], [-6.94, -8.41, 16.66], [-1.73, -6.25, 17.72], [-1.73, -4.62, 18.12], [-1.73, -8.98, 18.65], [-6.94, -7.54, 19.4], [-1.74, -7.28, 19.91], [-1.74, -5.65, 20.3], [-1.74, -8.08, 21.38], [-3.48, -9.22, 22.02], [-6.81, -5.74, 22.71], [-6.91, -8.23, 23.74], [-6.88, -6.64, 24.12], [-1.57, -6.34, 24.75], [-6.94, -3.57, 7.07], [-5.2, -3.34, 7.72], [-5.2, -1.78, 8.2], [-5.2, -4.25, 9.12], [-5.21, -0.68, 9.88], [-6.94, -1.82, 10.59], [-6.94, -4.27, 11.62], [-6.94, -2.65, 12.03], [-5.2, -2.4, 12.58], [-6.94, -0.96, 13.32], [-5.2, -0.69, 13.86], [-6.94, -3.69, 14.25], [-5.2, -1.52, 15.32], [-6.94, -2.66, 15.99], [-5.2, -3.79, 16.66], [-6.94, -1.63, 17.72], [-6.94, -0.0, 18.12], [-6.94, -4.36, 18.65], [-5.2, -2.92, 19.4], [-6.93, -2.67, 19.94], [-6.92, -1.05, 20.35], [-6.89, -3.48, 21.4], [-1.71, -4.7, 22.02], [-5.07, -0.99, 23.03], [-5.22, -3.44, 24.04], [-5.28, -1.85, 24.43], [-7.09, -1.61, 24.71], [-6.94, -12.81, 7.07], [-5.2, -12.58, 7.72], [-5.2, -11.03, 8.2], [-5.2, -13.49, 9.12], [-5.21, -9.93, 9.88], [-6.94, -11.06, 10.59], [-6.94, -13.51, 11.62], [-6.94, -11.89, 12.03], [-5.2, -11.64, 12.58], [-6.94, -10.2, 13.32], [-5.2, -9.94, 13.86], [-6.94, -12.93, 14.25], [-5.2, -10.77, 15.32], [-6.94, -11.9, 15.99], [-5.2, -13.03, 16.66], [-6.94, -10.87, 17.72], [-6.94, -9.24, 18.12], [-6.94, -13.6, 18.65], [-5.2, -12.16, 19.4], [-6.94, -11.93, 19.95], [-6.92, -10.31, 20.34], [-6.93, -12.75, 21.41], [-0.08, -0.0, 22.04], [-5.12, -10.3, 22.96], [-5.1, -12.74, 24.01], [-5.19, -11.14, 24.39], [-7.08, -10.98, 24.72], [-1.96, -5.53, 48.77], [-6.76, -2.04, 48.33], [-4.66, -3.43, 48.93], [-1.92, -0.65, 48.92], [-5.45, -5.5, 46.95], [-3.3, -2.04, 47.01], [-1.08, -3.72, 46.73], [-5.51, -0.36, 46.73], [-1.98, -5.51, 44.68], [-6.76, -2.04, 44.74], [-4.48, -3.52, 44.83], [-2.11, -0.56, 44.84], [-5.46, -5.5, 42.8], [-3.29, -2.04, 42.8], [-0.94, -3.58, 42.8], [-5.65, -0.49, 42.8], [-1.99, -5.5, 40.81], [-6.76, -2.04, 40.81], [-4.41, -3.58, 40.81], [-2.18, -0.49, 40.81], [-5.46, -5.5, 38.82], [-3.29, -2.04, 38.83], [-0.94, -3.58, 38.82], [-5.65, -0.49, 38.83], [-1.99, -5.5, 36.84], [-6.76, -2.04, 36.84], [-4.41, -3.58, 36.84], [-2.18, -0.49, 36.84], [-5.46, -5.5, 34.85], [-3.29, -2.04, 34.85], [-0.94, -3.58, 34.85], [-5.65, -0.49, 34.85], [-1.99, -5.5, 32.86], [-6.76, -2.04, 32.86], [-4.41, -3.58, 32.86], [-2.18, -0.49, 32.86], [-5.45, -5.51, 30.97], [-3.27, -2.02, 30.86], [-0.98, -3.53, 30.9], [-5.58, -0.55, 30.79], [-2.0, -5.52, 28.93], [-6.76, -2.1, 28.72], [-4.47, -3.71, 28.96], [-2.03, -0.4, 28.82], [-5.6, -5.35, 26.9], [-3.2, -2.16, 27.24], [-1.08, -3.68, 27.0], [-5.37, -0.67, 26.84], [-6.3, -12.46, 48.77], [-4.16, -8.98, 48.33], [-2.06, -10.36, 48.93], [-6.26, -7.58, 48.92], [-2.85, -12.43, 46.95], [-7.63, -8.98, 47.01], [-5.41, -10.65, 46.73], [-2.91, -7.29, 46.73], [-6.32, -12.44, 44.68], [-4.16, -8.97, 44.74], [-1.87, -10.45, 44.83], [-6.45, -7.49, 44.84], [-2.86, -12.44, 42.8], [-7.63, -8.97, 42.8], [-5.28, -10.51, 42.8], [-3.04, -7.43, 42.8], [-6.33, -12.44, 40.81], [-4.16, -8.97, 40.81], [-1.81, -10.51, 40.81], [-6.51, -7.43, 40.81], [-2.86, -12.44, 38.82], [-7.63, -8.97, 38.83], [-5.28, -10.51, 38.82], [-3.04, -7.43, 38.83], [-6.33, -12.44, 36.84], [-4.16, -8.97, 36.84], [-1.81, -10.51, 36.84], [-6.51, -7.43, 36.84], [-2.86, -12.44, 34.85], [-7.63, -8.97, 34.85], [-5.28, -10.51, 34.85], [-3.04, -7.43, 34.85], [-6.33, -12.44, 32.86], [-4.16, -8.97, 32.86], [-1.81, -10.51, 32.86], [-6.51, -7.43, 32.86], [-2.86, -12.47, 30.91], [-7.64, -8.99, 30.89], [-5.31, -10.49, 30.84], [-3.01, -7.45, 30.91], [-6.32, -12.45, 28.71], [-4.14, -8.96, 28.82], [-1.91, -10.59, 28.98], [-6.41, -7.34, 28.96], [-3.16, -13.34, 25.64], [-7.68, -8.97, 27.27], [-5.5, -10.32, 26.89], [-2.87, -7.49, 26.99]], "relaxed_positions_A": [[-5.2, -8.19, 7.07], [-3.47, -7.96, 7.72], [-3.46, -6.41, 8.2], [-3.47, -8.87, 9.12], [-3.47, -5.3, 9.88], [-5.2, -6.44, 10.59], [-5.2, -8.89, 11.62], [-5.2, -7.27, 12.03], [-3.47, -7.02, 12.58], [-5.2, -5.58, 13.32], [-3.47, -5.32, 13.86], [-5.2, -8.31, 14.25], [-3.47, -6.15, 15.32], [-5.2, -7.28, 15.99], [-3.47, -8.41, 16.66], [-5.2, -6.25, 17.72], [-5.2, -4.62, 18.12], [-5.2, -8.98, 18.65], [-3.47, -7.54, 19.4], [-5.2, -7.27, 19.95], [-5.18, -5.67, 20.38], [-5.2, -8.14, 21.38], [-6.96, -9.27, 22.04], [-3.5, -5.68, 22.98], [-3.42, -8.19, 23.76], [-3.42, -6.68, 24.33], [-5.24, -6.39, 24.93], [-3.47, -3.57, 7.07], [-1.73, -3.34, 7.72], [-1.73, -1.78, 8.2], [-1.73, -4.25, 9.12], [-1.74, -0.68, 9.88], [-3.47, -1.82, 10.59], [-3.47, -4.27, 11.62], [-3.47, -2.65, 12.03], [-1.73, -2.4, 12.58], [-3.47, -0.96, 13.32], [-1.73, -0.69, 13.86], [-3.47, -3.69, 14.25], [-1.73, -1.52, 15.32], [-3.47, -2.66, 15.99], [-1.73, -3.79, 16.66], [-3.47, -1.63, 17.72], [-3.47, -0.0, 18.12], [-3.47, -4.36, 18.65], [-1.73, -2.92, 19.4], [-3.47, -2.66, 19.96], [-3.5, -1.05, 20.38], [-3.49, -3.51, 21.4], [-5.16, -4.57, 22.18], [-1.85, -1.15, 22.68], [-1.69, -3.69, 23.68], [-1.74, -2.11, 24.06], [-3.23, -1.76, 25.02], [-3.47, -12.81, 7.07], [-1.73, -12.58, 7.72], [-1.73, -11.03, 8.2], [-1.73, -13.49, 9.12], [-1.74, -9.93, 9.88], [-3.47, -11.06, 10.59], [-3.47, -13.51, 11.62], [-3.47, -11.89, 12.03], [-1.73, -11.64, 12.58], [-3.47, -10.2, 13.32], [-1.73, -9.94, 13.86], [-3.47, -12.93, 14.25], [-1.73, -10.77, 15.32], [-3.47, -11.9, 15.99], [-1.73, -13.03, 16.66], [-3.47, -10.87, 17.72], [-3.47, -9.24, 18.12], [-3.47, -13.6, 18.65], [-1.73, -12.16, 19.4], [-3.47, -11.9, 19.93], [-3.49, -10.27, 20.3], [-3.5, -12.71, 21.39], [-5.2, -13.81, 22.15], [-1.81, -10.36, 22.61], [-1.88, -12.86, 23.73], [-1.78, -11.23, 24.04], [-3.32, -10.96, 24.91], [-1.73, -8.19, 7.07], [-6.93, -7.96, 7.72], [-6.93, -6.41, 8.2], [-6.93, -8.87, 9.12], [-6.94, -5.3, 9.88], [-1.73, -6.44, 10.59], [-1.73, -8.89, 11.62], [-1.73, -7.27, 12.03], [-6.94, -7.02, 12.58], [-1.73, -5.58, 13.32], [-6.94, -5.32, 13.86], [-1.73, -8.31, 14.25], [-6.94, -6.15, 15.32], [-1.73, -7.28, 15.99], [-6.94, -8.41, 16.66], [-1.73, -6.25, 17.72], [-1.73, -4.62, 18.12], [-1.73, -8.98, 18.65], [-6.94, -7.54, 19.4], [-1.74, -7.28, 19.92], [-1.74, -5.65, 20.3], [-1.74, -8.07, 21.38], [-3.49, -9.24, 22.03], [-6.82, -5.76, 22.69], [-6.92, -8.25, 23.73], [-6.88, -6.66, 24.11], [-1.57, -6.35, 24.72], [-6.94, -3.57, 7.07], [-5.2, -3.34, 7.72], [-5.2, -1.78, 8.2], [-5.2, -4.25, 9.12], [-5.21, -0.68, 9.88], [-6.94, -1.82, 10.59], [-6.94, -4.27, 11.62], [-6.94, -2.65, 12.03], [-5.2, -2.4, 12.58], [-6.94, -0.96, 13.32], [-5.2, -0.69, 13.86], [-6.94, -3.69, 14.25], [-5.2, -1.52, 15.32], [-6.94, -2.66, 15.99], [-5.2, -3.79, 16.66], [-6.94, -1.63, 17.72], [-6.94, -0.0, 18.12], [-6.94, -4.36, 18.65], [-5.2, -2.92, 19.4], [-6.93, -2.67, 19.95], [-6.92, -1.04, 20.34], [-6.89, -3.48, 21.4], [-1.71, -4.74, 22.05], [-5.09, -0.98, 23.02], [-5.23, -3.43, 24.04], [-5.3, -1.84, 24.43], [-7.11, -1.6, 24.7], [-6.94, -12.81, 7.07], [-5.2, -12.58, 7.72], [-5.2, -11.03, 8.2], [-5.2, -13.49, 9.12], [-5.21, -9.93, 9.88], [-6.94, -11.06, 10.59], [-6.94, -13.51, 11.62], [-6.94, -11.89, 12.03], [-5.2, -11.64, 12.58], [-6.94, -10.2, 13.32], [-5.2, -9.94, 13.86], [-6.94, -12.93, 14.25], [-5.2, -10.77, 15.32], [-6.94, -11.9, 15.99], [-5.2, -13.03, 16.66], [-6.94, -10.87, 17.72], [-6.94, -9.24, 18.12], [-6.94, -13.6, 18.65], [-5.2, -12.16, 19.4], [-6.94, -11.92, 19.94], [-6.92, -10.3, 20.33], [-6.93, -12.74, 21.4], [-0.05, -0.03, 22.06], [-5.15, -10.3, 22.93], [-5.1, -12.73, 24.01], [-5.21, -11.13, 24.38], [-7.1, -10.98, 24.69], [-1.95, -5.53, 48.78], [-6.75, -2.05, 48.34], [-4.65, -3.43, 48.94], [-1.91, -0.66, 48.93], [-5.44, -5.51, 46.96], [-3.28, -2.05, 47.02], [-1.07, -3.73, 46.74], [-5.5, -0.37, 46.74], [-1.97, -5.52, 44.69], [-6.75, -2.05, 44.75], [-4.47, -3.53, 44.85], [-2.1, -0.57, 44.85], [-5.45, -5.51, 42.81], [-3.28, -2.05, 42.82], [-0.93, -3.59, 42.81], [-5.64, -0.5, 42.82], [-1.98, -5.51, 40.83], [-6.75, -2.05, 40.83], [-4.4, -3.59, 40.83], [-2.17, -0.5, 40.83], [-5.45, -5.51, 38.84], [-3.28, -2.05, 38.84], [-0.93, -3.59, 38.84], [-5.64, -0.5, 38.84], [-1.98, -5.51, 36.85], [-6.75, -2.05, 36.85], [-4.4, -3.59, 36.85], [-2.17, -0.5, 36.85], [-5.45, -5.51, 34.86], [-3.28, -2.05, 34.86], [-0.93, -3.59, 34.86], [-5.64, -0.5, 34.86], [-1.98, -5.51, 32.87], [-6.75, -2.05, 32.87], [-4.4, -3.59, 32.87], [-2.17, -0.5, 32.87], [-5.45, -5.52, 30.98], [-3.26, -2.03, 30.89], [-0.96, -3.54, 30.91], [-5.57, -0.54, 30.79], [-1.98, -5.53, 28.92], [-6.75, -2.11, 28.77], [-4.45, -3.72, 28.98], [-2.01, -0.39, 28.8], [-5.56, -5.34, 26.89], [-3.17, -2.17, 27.24], [-1.04, -3.67, 27.0], [-5.34, -0.72, 26.8], [-6.29, -12.47, 48.78], [-4.15, -8.98, 48.34], [-2.05, -10.36, 48.94], [-6.25, -7.59, 48.93], [-2.84, -12.44, 46.96], [-7.62, -8.98, 47.02], [-5.4, -10.66, 46.74], [-2.9, -7.3, 46.74], [-6.31, -12.45, 44.69], [-4.15, -8.98, 44.75], [-1.86, -10.46, 44.85], [-6.44, -7.5, 44.85], [-2.85, -12.44, 42.81], [-7.62, -8.98, 42.82], [-5.27, -10.52, 42.81], [-3.03, -7.43, 42.82], [-6.32, -12.44, 40.83], [-4.15, -8.98, 40.83], [-1.8, -10.52, 40.83], [-6.5, -7.43, 40.83], [-2.85, -12.44, 38.84], [-7.62, -8.98, 38.84], [-5.27, -10.52, 38.84], [-3.03, -7.43, 38.84], [-6.32, -12.44, 36.85], [-4.15, -8.98, 36.85], [-1.8, -10.52, 36.85], [-6.5, -7.43, 36.85], [-2.85, -12.44, 34.86], [-7.62, -8.98, 34.86], [-5.27, -10.52, 34.86], [-3.03, -7.43, 34.86], [-6.32, -12.44, 32.87], [-4.15, -8.98, 32.87], [-1.8, -10.52, 32.87], [-6.5, -7.43, 32.87], [-2.85, -12.47, 30.92], [-7.63, -9.0, 30.9], [-5.31, -10.51, 30.84], [-3.0, -7.45, 30.9], [-6.31, -12.45, 28.71], [-4.14, -8.96, 28.85], [-1.9, -10.59, 28.95], [-6.4, -7.35, 28.94], [-3.21, -13.34, 25.65], [-7.68, -8.96, 27.25], [-5.5, -10.31, 26.86], [-2.88, -7.49, 26.96]], "largest_force_eV_per_A": 0.019}, "notes_on_the_results": {"warnings": ["The joined cell has rearranged, moving an atom of Na in NaInSe₂ by 1.6 Å, and another search could end elsewhere.", "The crystals have begun to react or mix, and the values include that. These atoms have lost at least half of their shortest bonds to their own crystal, and are bonded to the other: 1 Na of NaInSe₂ (from Se to O)."]}, "run_times": ["structure search with the learned potential PET-MAD and D3 (258 atoms): 531 s on 16 vCPUs (Intel Xeon).", "r²SCAN+rVV10 potentials and edges of a bulk crystal in our DFT code, 2 runs (4 to 9 atoms): 6 to 10 s each on 16 vCPUs (AMD EPYC).", "HSE06 band edges of a bulk crystal in our DFT code, 2 runs (4 to 9 atoms): 7 to 11 s each on 16 vCPUs (AMD EPYC, Intel Xeon).", "r²SCAN+rVV10 relaxation of a slab in our DFT code, 3 runs (96 to 258 atoms): 99 to 729 s each on 16 vCPUs (Intel Xeon).", "r²SCAN+rVV10 single point of a slab in our DFT code, 3 runs (96 to 258 atoms): 43 to 389 s each on 16 vCPUs (Intel Xeon)."]}